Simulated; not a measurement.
{"property": "the binding of an adsorbed atom to a step, and its effect on the step's energy", "crystal": "RuAl, in the B2 structure", "terrace": "(110)", "step": "the step along [1-11]", "guest": "O", "series": ["Adsorbed atoms at the step along [1-11] on RuAl(110), by the guest", "O adsorbed at steps, by the surface and its step"], "method": "Plane-wave PAW DFT in VASP 6.6.1, in r²SCAN+rVV10, PBEsol and RPBE, with the datasets O, Al and Ru (made for PBE), a cutoff of 400 eV and 0.3 eV of first-order Methfessel–Paxton smearing, from which the energies are extrapolated to none. In rVV10, b is 11.95. PBEsol relaxed the atoms, keeping their symmetry, until no force passed 0.020 eV/Å, with rough real-space projectors and 8 k-points in the whole zone. Each method's energy is a single point on that structure, stretched to the method's own bulk lattice, on 16 k-points in PBEsol and as dense a mesh in the others. The runs have no spin. There is no spin–orbit, zero-point or thermal term. No reconstruction was tried, though some real faces and edges have one. The slab is a (5 4 -1) vicinal face of 92 atoms, about 5 layers thick with its lowest 44 atoms held, whose terraces are 10.9 Å wide. It has one guest in each 10.3 Å along the steps. All sites share that cell and k-mesh, and the single points have a dipole correction.", "definitions": "The guest was relaxed from 7 hollow, bridge and top sites in the terrace's middle, and from 19 at the step: the hollows beside its edge or its foot, which is the lower terrace's first bare row, and the edge's bridges and tops, with the bridges between edge and foot. Of those starts, 7 were stopped after at most 15 steps, while still moving and over 0.5 eV above the lowest at the same place. Starts that ended alike are listed once, and one that slid to a repeat of a terrace's site nearer to a step is left out, though it can lie lower. Up to three sites at each place, within 0.15 eV of its lowest, then had each method's single point. No vibrations were calculated, so some sites may be saddles. Sites under the surface, at kinks or in place of a host's atom weren't tried, and may lie lower. The binding is the lowest energy in the terrace's middle less the lowest at the step, so a positive one means that the guest gathers at steps. The ratio of occupancies is the Boltzmann factor of that alone, for dilute guests in equilibrium. The change in the step's energy is for moving one guest from the terraces to each 10.3 Å of step. Distances are PBEsol's, with the edge and the terrace's plane taken at the unrelaxed sites, and neighbours' coordinates are along the step, across it towards the lower terrace, and up from the terrace. A change in the work function is from the clean slab's, is converged only to about 0.04 eV, and is left out where a run's density hadn't settled enough for that.", "known_errors": "This method missed our check against 30 observations of whether a guest gathers at steps, which asked it to beat always guessing steps. The sign of r²SCAN+rVV10's binding was right in 27 of the 29 that it was run on, and PBEsol's and RPBE's in 28 of 30, exactly as many as by that guess. Every wrong sign was that of a binding within about 0.06 eV of zero, and r²SCAN+rVV10's for Fe in Pt compared unlike magnetic states. The test is weak: only two of the observed guests stay on terraces, several were seen as rows and not as single atoms, and it doesn't test the binding's size. Those counts are for our usual k-mesh. On a denser one, r²SCAN+rVV10's binding of S on Cu(100) goes from just under zero to 0.02 eV, which makes that sign wrong too. The cell's size is the largest numerical error that we found. In PBEsol tests of guests on Cu, Mo and Ru, terraces about 1.5 times as wide moved the binding by 0.01 to 0.12 eV, which is 5 to 40% of those over 0.1 eV. From five to seven layers, that of Cu in Mo ranged from 0.30 to 0.35 eV. From five to eight, that of In in Cu fell from 0.13 to 0.09 eV, though on a denser k-mesh only from 0.11 to 0.10. Denser meshes moved four guests' bindings by at most 0.02 eV (17%), but that of S on a thinner slab of Cu(100) from 0.03 to 0.06 eV. For 40 guests on Cu and Ag that we chose for their sensitivity to the mesh, one 1.4 times as dense each way as our usual one moved the bindings by a median of 0.03 eV and by at most 0.05 eV, and those over 0.1 eV by 4 to 30%. On Al, a mesh 1.7 times as dense each way as our usual one moved them by up to 0.05 eV, which took that of Ag from 0.25 to 0.20 eV (20%). Relaxing in each method moved those of In and O on Cu, which have no spin, by under 0.01 eV (5%). In r²SCAN+rVV10 it lowered that of Mo in Cu, whose moment differs between methods, by 0.03 eV (19%). Randomly moved starts found no lower site in four cases.", "binding_to_the_step_eV": {"r²SCAN+rVV10": 0.02, "PBEsol": 0.04, "RPBE": 0.12}, "agreement": "Its sign is too close to tell in at least one method, which is within 0.05 eV of zero.", "lowest_at_the_step": {"r²SCAN+rVV10": "site 4", "PBEsol": "site 4, or site 5, within 0.05 eV", "RPBE": "site 5"}, "check_of_the_k_mesh": "On the relaxations' mesh, which is about 1.5 times as coarse each way, PBEsol's binding changes by -1 meV (3%), and its energies relative to the terrace by up to 8 meV. The values' own mesh usually errs by much less.", "log10_of_the_ratio_of_the_best_step_site's_occupancy_to_the_best_terrace_site's": {"25 °C": {"r²SCAN+rVV10": 0.4, "PBEsol": 0.6, "RPBE": 2.0}, "200 °C": {"r²SCAN+rVV10": 0.2, "PBEsol": 0.4, "RPBE": 1.3}, "400 °C": {"r²SCAN+rVV10": 0.2, "PBEsol": 0.3, "RPBE": 0.9}}, "change_in_the_step's_energy_at_this_coverage_meV_per_ang": {"r²SCAN+rVV10": -2, "PBEsol": -4, "RPBE": -11}, "clean_step_energy_from_thicker_slabs_meV_per_ang": {"r²SCAN+rVV10": 169, "PBEsol": 159, "RPBE": 139}, "sites": [{"site": 1, "place": "on the terrace", "nearest_atoms": "1 Al of the terrace at 1.81 Å and 2 Ru of the terrace at 1.99 to 2.01 Å", "above_the_terrace's_plane_ang": 1.07, "energy_relative_to_the_lowest_on_the_terrace_eV": {"r²SCAN+rVV10": 0.0, "PBEsol": 0.0, "RPBE": 0.0}, "neighbours_from_the_guest_ang": ["Al -1.23 -0.85 -1.02", "Ru 1.54 -0.69 -1.06", "Ru -0.16 1.70 -1.06", "Al 2.45 1.79 -1.10", "Al 0.61 0.48 -3.19"]}, {"site": 2, "place": "on the terrace", "nearest_atoms": "1 Al of the terrace at 1.81 Å and 2 Ru of the terrace at 1.99 to 2.01 Å", "above_the_terrace's_plane_ang": 1.06, "energy_relative_to_the_lowest_on_the_terrace_eV": {"r²SCAN+rVV10": 0.03, "PBEsol": 0.03, "RPBE": 0.03}}, {"site": 3, "place": "on the terrace", "nearest_atoms": "2 Al of the terrace at 1.84 to 1.85 Å and 2 Ru of the terrace at 2.28 to 2.33 Å", "above_the_terrace's_plane_ang": 1.01, "energy_above_this_place's_lowest_in_the_relaxations_eV": {"PBEsol": 0.18}}, {"site": 4, "place": "at the step", "nearest_atoms": "1 Al of the edge at 1.80 Å, 1 Ru of the edge at 2.00 Å and 1 Ru of the terrace at 2.06 Å", "beyond_the_edge_ang": -0.68, "above_the_edge_ang": 1.05, "energy_relative_to_the_lowest_on_the_terrace_eV": {"r²SCAN+rVV10": -0.02, "PBEsol": -0.04, "RPBE": -0.04}, "neighbours_from_the_guest_ang": ["Al 1.20 0.75 -1.11", "Ru -1.54 0.51 -1.17", "Ru 0.00 -1.76 -1.06"]}, {"site": 5, "place": "at the step", "nearest_atoms": "1 Al of the edge at 1.78 Å and 1 Ru of the edge at 1.86 Å", "beyond_the_edge_ang": 0.49, "above_the_edge_ang": 1.01, "energy_relative_to_the_lowest_on_the_terrace_eV": {"r²SCAN+rVV10": 0.05, "PBEsol": -0.01, "RPBE": -0.12}}, {"site": 6, "place": "at the step", "nearest_atoms": "1 Al of the edge at 1.82 Å, 1 Al of the terrace at 1.93 Å and 1 Ru of the edge at 2.04 Å", "beyond_the_edge_ang": -0.8, "above_the_edge_ang": 1.08, "energy_relative_to_the_lowest_on_the_terrace_eV": {"r²SCAN+rVV10": 0.12, "PBEsol": 0.05, "RPBE": 0.02}}, {"site": 7, "place": "at the step", "nearest_atoms": "1 Al of the edge at 1.79 Å, 1 Ru of the edge at 1.98 Å and 1 Ru of the foot at 2.12 Å", "beyond_the_edge_ang": 1.13, "above_the_edge_ang": 0.18, "energy_above_this_place's_lowest_in_the_relaxations_eV": {"PBEsol": 0.2}}, {"site": 8, "place": "at the step", "nearest_atoms": "1 Al of the terrace at 1.80 Å, 1 Ru of the terrace at 2.00 Å and 1 Ru of the edge at 2.02 Å", "beyond_the_edge_ang": -1.7, "above_the_edge_ang": 1.02, "energy_above_this_place's_lowest_in_the_relaxations_eV": {"PBEsol": 0.26}}, {"site": 9, "place": "at the step", "nearest_atoms": "1 Al of the edge at 1.77 Å and 1 Ru of the edge at 1.88 Å", "beyond_the_edge_ang": 0.53, "above_the_edge_ang": 1.12, "energy_above_this_place's_lowest_in_the_relaxations_eV": {"PBEsol": 0.32}}, {"site": 10, "place": "at the step", "nearest_atoms": "1 Al of the foot at 1.87 Å, 1 Ru of the terrace at 2.07 Å, 1 Ru of the foot at 2.08 Å and 1 Ru of the edge at 2.18 Å", "beyond_the_edge_ang": 1.96, "above_the_edge_ang": -0.88, "energy_above_this_place's_lowest_in_the_relaxations_eV": {"PBEsol": 0.36}}, {"site": 11, "place": "at the step", "nearest_atoms": "1 Al of the terrace at 1.80 Å, 1 Ru of the terrace at 1.97 Å and 1 Ru of the foot at 2.06 Å", "beyond_the_edge_ang": 3.08, "above_the_edge_ang": -0.99, "energy_above_this_place's_lowest_in_the_relaxations_eV": {"PBEsol": 0.44}}, {"site": 12, "place": "at the step", "nearest_atoms": "1 Al of the terrace at 1.85 Å, 1 Al of the foot at 1.89 Å and 1 Ru of the terrace at 2.05 Å", "beyond_the_edge_ang": 2.78, "above_the_edge_ang": -0.91, "energy_above_this_place's_lowest_in_the_relaxations_eV": {"PBEsol": 0.71}}], "clean_slab_in_PBEsol": {"work_function_eV": 4.74}, "bulk_lattices_ang": {"r²SCAN+rVV10": {"a": 2.981}, "PBEsol": {"a": 2.978}, "RPBE": {"a": 3.02}}, "doubts": ["Some of these results are doubtful; see the notes after them."], "notes_on_the_results": {"doubts": ["In r²SCAN+rVV10, spin lowered most clean stepped slabs of this surface. It wasn't tried here, so that method's values may not be of its lowest state."]}, "run_times": ["r²SCAN+rVV10 fit of a bulk lattice, in VASP (2 atoms): 163 s on 16 vCPUs (AMD EPYC).", "PBEsol fit of a bulk lattice, in VASP (2 atoms): 38 s on 16 vCPUs (AMD EPYC).", "RPBE fit of a bulk lattice, in VASP (2 atoms): 39 s on 16 vCPUs (Intel Xeon).", "PBEsol relaxation of a slab, in VASP, 20 runs (46 to 93 atoms): 238 to 2,284 s each on 32 vCPUs (AMD EPYC, Intel Xeon).", "PBEsol relaxation of a slab, in VASP, which ended unfinished, 19 runs (93 atoms): 799 to 1,837 s each on 32 vCPUs (AMD EPYC, Intel Xeon).", "PBEsol single point of a slab, in VASP, 7 runs (92 to 93 atoms): 423 to 700 s each on 32 vCPUs (AMD EPYC, Intel Xeon).", "r²SCAN+rVV10 single point of a slab, in VASP, 5 runs (93 atoms): 877 to 1,336 s each on 32 vCPUs (AMD EPYC, Intel Xeon).", "RPBE single point of a slab, in VASP, 5 runs (93 atoms): 736 to 954 s each on 32 vCPUs (AMD EPYC)."]}